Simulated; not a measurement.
{"formula": "PtV4S8", "space_group": "P6_3/mmc", "property": "altermagnetism and spin splitting", "method": {"name": "r²SCAN", "program": "dft", "known_error": "Its classing of a given order agreed with a second analysis for all 137 antiferromagnets in our tests, so it is as sure as the calculated order and structure."}, "notes": ["The values leave out spin–orbit coupling.", "The remaining notes are on the crystal's structure and ground state.", "Without a U, r²SCAN can turn an insulating sulfide or selenide with moments into a metal, as r²SCAN did GaV₄S₈ in our tests, though most such metals had no gap in HSE06 either.", "r²SCAN can give a metal moments that are too large, or that the real one lacks, and can choose the wrong order."], "structure": {"cell": {"a": 6.422, "c": 11.978}, "sites": [["Pt", "2a", 0, 0, 0], ["V", "2b", 0, 0, 0.25], ["V", "6h", 0.4894, 0.9788, 0.25], ["S", "4f", "1/3", "2/3", 0.1222], ["S", "12k", 0.168, 0.336, 0.6308]], "relaxed_in": "r²SCAN", "starting_structure": "a guess, made by putting other elements into a known structure and scaling its cell"}, "values": {"is_altermagnet": false, "largest_spin_moment_within_a_sphere_μB": 0.7}, "ground_state": {"method": "r²SCAN", "program": "dft", "energy_above_hull_meV_per_atom": 104, "magnetic_order": "antiferromagnetic"}, "notes_on_the_results": {"notes": ["In the calculated order, spins are opposed in all of the V1–V1 pairs at 5.99 Å and in none at 6.42 Å. An element's sites are numbered as they come in the structure. The real crystal's pattern can be another.", "It isn't an altermagnet, since an inversion takes one spin's atoms to the other's, which makes the two spins' bands the same at every k-point. None of the orders that were searched is one.", "The remaining notes are on the crystal's structure and ground state.", "Another structure of this formula, one built by analogy in space group P-1, lies 49 meV per atom below the crystal."]}}